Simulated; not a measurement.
{"material": "Pm-3m FeNi₃(100) on Pnna GeAsSe(001)", "family": "metals on semiconductors and insulators", "design": {"substrate": "GeAsSe", "film": "FeNi3", "fit": 1}, "method": "One abrupt interface between two stoichiometric slabs in vacuum, at 0 K, with the film strained to the substrate. Indices are on the axes of each space group's standard setting. Each crystal was relaxed beforehand in r²SCAN+rVV10 in VASP. The learned potential PET-MAD ranked its faces and endings, and with D3 chose the arrangement, and but for magnetic metals and some other magnets set the film's thinning and inner displacements and each slab's far face, which DFT holds as they are. r²SCAN+rVV10 in our DFT code (PAW, 480 eV, dipole correction) relaxed up to 6 Å on each side of the interface, and the same atoms of each slab alone, for up to three pairs of endings. The values are those of the pair with the highest work of separation less the cost of its two cuts, which is the potential's. Band edges are those of the unstrained bulk crystals in HSE06, plus any spin–orbit shift from r²SCAN in VASP, lined up by the atoms' potentials in each slab's middle, and followed to the interface along any field there.", "check_against_measurements": {"summary": "The barriers were compared with published measurements on 249 pairs, whatever face was measured and with a pair's two barriers related by its measured gap, and were 0.45 eV off for electrons and 0.53 for holes (root mean square), with the largest misses on wide gaps. Their differences between two substrates under one metal beat predicting none, though for electrons only narrowly without the gaps of over 5 eV, but those between two metals on one substrate didn't: they were 0.44 eV off against 0.38, though 70% of those measured at 0.2 eV or more had the right sign. The works were compared with those of 62 pairs, mostly from liquid drops on ceramics or glass and then raised by 28% (the median by which the solid metals' calculated surface energies exceed their liquids' measured surface tensions), and were 0.76 J/m² too high on average, most of all on nitrides, SiC and diamond, and their differences were worse than predicting none (1.04 against 0.54 J/m²). The dipole is unchecked. Where two metals' barriers were calculated to differ by 0.65 eV or more, the measured difference was typically a third of that, so a ranking of metals is the calculation's, and may not hold in real contacts. The 25 electron barriers that were calculated at 0.6 eV or less, with 1.5 eV or more for holes, were 0.5 eV too low on average. About a fifth of the library was added after this comparison: most of its magnets, ordered alloys and semimetals, every crystal of over 24 atoms, and those with Pr, Nd or a noble gas. Eleven electron barriers with those metals, seven of them Cr's, were then 0.77 eV off, or 0.43 without Cr on BN, which was 2.2 eV too low. Three more were stopped unfinished.", "properties": {"electron barrier": {"bar": "missed, with an error in a change of substrate of 0.63 eV, against a bar of 0.40 and 1.31 for predicting no change", "least_change_taken_as_resolved": "0.65 eV"}, "hole barrier": {"bar": "missed, with an error in a change of substrate of 0.80 eV, against a bar of 0.40 and 1.71 for predicting no change", "least_change_taken_as_resolved": "0.8 eV"}}, "failed": {"a barrier's change between two metals on one substrate": "an error of 0.44 eV, against a bar of 0.40 and 0.38 for predicting no change", "work of separation": "an error in a change of 1.04 J/m², against a bar of 0.45 and 0.54 for predicting no change"}}, "warnings": ["Nothing tests whether the two crystals would react, or whether this interface could be grown. Other faces, endings or oxygen contents can give very different values."], "caution": "Some of these results are doubtful; see the notes after them.", "substrate": {"formula": "GeAsSe", "space_group": "Pnna", "lattice_lengths_A": [5.091, 10.189, 11.843], "face": "(001)", "cells_in_the_ending": 1, "outer_planes_before_relaxing": "As₂Se₂, Ge₃ at 1.6 Å, Ge at 1.8 Å", "hse06_gap_eV": 2.28, "r2scan_rvv10_gap_without_spin_orbit_coupling_eV": 1.83, "spin_orbit_coupling_included": true, "bare_ionisation_energy_eV": 6.04, "bare_electron_affinity_eV": 3.76}, "film": {"formula": "FeNi3", "space_group": "Pm-3m", "lattice_lengths_A": [3.505, 3.505, 3.505], "face": "(100)", "cells_in_the_ending": 1, "outer_planes_before_relaxing": "Ni₂, FeNi at 1.8 Å", "note": "The lattice lengths are the unstrained crystal's, and the bare levels the strained film's.", "bare_work_function_eV": 4.71}, "fit": "4 cells of FeNi₃(100) on 1 of GeAsSe(001), with [011] along [100], in 51.9 Å² and 112 atoms; the film is strained by +2.8% and +2.7% in the plane and −3.0% along its normal", "values": {"electron_barrier_eV": 1.45, "hole_barrier_eV": 0.82, "work_of_separation_J_per_m2": 2.18, "shortest_distance_across_A": 2.3, "interface_dipole_eV": -0.51}, "standard_errors": {}, "definitions": {"electron_barrier_eV": "The substrate's conduction edge less the Fermi level.", "hole_barrier_eV": "The Fermi level less the substrate's valence edge.", "work_of_separation_J_per_m2": "The energy to part the interface into two relaxed slabs, with the film still strained.", "shortest_distance_across_A": "The shortest distance between an atom of the substrate and one of the film.", "interface_dipole_eV": "How far joining raises the film's levels against the substrate's, from where a common vacuum level puts them."}, "search": ["the learned potential PET-MAD, with D3's dispersion, relaxed 32 placings of 2 pairs of endings, and has a work of separation of 2.15 J/m² for this one", "GeAsSe ends, before relaxing and in one cell of its face, in As₂Se₂, Ge₃ at 1.6 Å, Ge at 1.8 Å", "FeNi₃ ends, before relaxing and in one cell of its face, in Ni₂, FeNi at 1.8 Å", "the potential has no spin, and was given Cr in place of Fe", "in the search, ferromagnetic FeNi₃ kept its bulk's structure throughout"], "other_endings": ["in the same DFT with FeNi₃ ending in FeNi, Ni₂ at 1.8 Å, which ranks 0.26 J/m² behind: electron barrier 1.26 eV, hole barrier 1.02 eV, dipole −0.28 eV and work of separation 1.91 J/m² (its joined cell's furthest atom, of As, moved 2.20 Å; less sure, for a rearranged joined cell)"], "bonding": "shortest distance across 2.30 Å (Ni–As, the film's atom first); contacts within 1.17 times their covalent radii and 0.7 Å of both atoms' shortest: Ni–As 15.4 per nm² at 2.30–2.35 Å, Ni–Se 15.4 per nm² at 2.32–2.37 Å", "structure": {"cell_A": [[5.091, 0.0, 0.0], [0.0, 10.189, 0.0], [0.0, 0.0, 50.4]], "symbols": "Se Se As As Ge Ge Ge Ge As As Se Se Se Se As As Ge Ge Ge Ge As As Se Se Se Se As As Ge Ge Ge Ge As As Se Se Se Se As As Ge Ge Ge Ge As As Se Se Fe Ni Ni Ni Fe Ni Ni Ni Fe Ni Ni Ni Fe Ni Ni Ni Fe Ni Ni Ni Fe Ni Ni Ni Fe Ni Ni Ni Fe Ni Ni Ni Fe Ni Ni Ni Fe Ni Ni Ni Fe Ni Ni Ni Fe Ni Ni Ni Fe Ni Ni Ni Fe Ni Ni Ni Fe Ni Ni Ni Fe Ni Ni Ni", "substrate_atoms": 48, "positions_from_the_learned_potential_A": [[4.74, 1.58, 7.69], [2.9, 8.61, 7.69], [0.4, 5.96, 7.96], [2.15, 4.23, 7.96], [3.82, 10.19, 9.17], [1.52, 7.64, 9.36], [1.03, 2.56, 9.36], [3.82, 5.1, 9.57], [0.41, 9.31, 10.77], [2.15, 0.88, 10.76], [4.72, 3.49, 11.04], [2.92, 6.7, 11.04], [0.36, 6.69, 13.67], [2.18, 3.5, 13.67], [4.69, 0.87, 13.9], [2.95, 9.32, 13.9], [1.27, 5.09, 15.15], [3.6, 2.55, 15.33], [4.04, 7.64, 15.33], [1.27, 0.0, 15.5], [4.69, 4.22, 16.75], [2.95, 5.97, 16.75], [0.36, 8.6, 16.99], [2.18, 1.59, 16.99], [4.73, 1.59, 19.59], [2.91, 8.6, 19.59], [0.4, 5.97, 19.82], [2.15, 4.22, 19.82], [3.82, 0.0, 21.07], [1.5, 7.64, 21.25], [1.05, 2.55, 21.25], [3.82, 5.09, 21.42], [0.4, 9.32, 22.68], [2.15, 0.87, 22.68], [4.73, 3.5, 22.91], [2.91, 6.69, 22.91], [4.95, 6.19, 25.75], [2.13, 3.37, 25.69], [4.83, 0.94, 25.49], [3.12, 9.36, 25.71], [1.93, 5.53, 26.9], [4.34, 3.06, 26.76], [4.74, 8.16, 27.15], [1.7, 0.74, 26.99], [1.0, 4.82, 29.34], [3.56, 7.33, 29.34], [1.02, 9.89, 29.34], [3.54, 2.26, 29.3], [3.55, 9.9, 42.71], [1.01, 9.9, 42.71], [4.83, 8.62, 41.01], [4.83, 0.98, 41.01], [3.55, 9.9, 39.31], [1.01, 9.9, 39.31], [4.83, 8.62, 37.62], [4.83, 0.98, 37.62], [3.55, 9.9, 35.92], [1.01, 9.9, 35.92], [4.83, 8.62, 34.22], [4.83, 0.98, 34.22], [3.55, 9.9, 32.52], [1.01, 9.9, 32.52], [4.83, 8.62, 30.82], [4.83, 0.98, 30.82], [3.55, 4.8, 42.71], [1.01, 4.8, 42.71], [4.83, 3.53, 41.01], [4.83, 6.08, 41.01], [3.55, 4.8, 39.31], [1.01, 4.8, 39.31], [4.83, 3.53, 37.62], [4.83, 6.08, 37.62], [3.55, 4.8, 35.92], [1.01, 4.8, 35.92], [4.83, 3.53, 34.22], [4.83, 6.08, 34.22], [3.55, 4.8, 32.52], [1.01, 4.8, 32.52], [4.83, 3.53, 30.82], [4.83, 6.08, 30.82], [1.01, 2.26, 42.71], [3.55, 2.26, 42.71], [2.28, 0.98, 41.01], [2.28, 3.53, 41.01], [1.01, 2.26, 39.31], [3.55, 2.26, 39.31], [2.28, 0.98, 37.62], [2.28, 3.53, 37.62], [1.01, 2.26, 35.92], [3.55, 2.26, 35.92], [2.28, 0.98, 34.22], [2.28, 3.53, 34.22], [1.01, 2.26, 32.52], [3.55, 2.26, 32.52], [2.28, 0.98, 30.82], [2.28, 3.53, 30.82], [1.01, 7.35, 42.71], [3.55, 7.35, 42.71], [2.28, 6.08, 41.01], [2.28, 8.62, 41.01], [1.01, 7.35, 39.31], [3.55, 7.35, 39.31], [2.28, 6.08, 37.62], [2.28, 8.62, 37.62], [1.01, 7.35, 35.92], [3.55, 7.35, 35.92], [2.28, 6.08, 34.22], [2.28, 8.62, 34.22], [1.01, 7.35, 32.52], [3.55, 7.35, 32.52], [2.28, 6.08, 30.82], [2.28, 8.62, 30.82]], "relaxed_positions_A": [[4.74, 1.58, 7.69], [2.9, 8.61, 7.69], [0.4, 5.96, 7.96], [2.15, 4.23, 7.96], [3.82, 10.19, 9.17], [1.52, 7.64, 9.36], [1.03, 2.56, 9.36], [3.82, 5.1, 9.57], [0.41, 9.31, 10.77], [2.15, 0.88, 10.76], [4.72, 3.49, 11.04], [2.92, 6.7, 11.04], [0.36, 6.69, 13.67], [2.18, 3.5, 13.67], [4.69, 0.87, 13.9], [2.95, 9.32, 13.9], [1.27, 5.09, 15.15], [3.6, 2.55, 15.33], [4.04, 7.64, 15.33], [1.27, 0.0, 15.5], [4.69, 4.22, 16.75], [2.95, 5.97, 16.75], [0.36, 8.6, 16.99], [2.18, 1.59, 16.99], [4.73, 1.59, 19.59], [2.91, 8.6, 19.59], [0.4, 5.97, 19.82], [2.15, 4.22, 19.82], [3.82, 0.0, 21.07], [1.5, 7.64, 21.25], [1.05, 2.55, 21.25], [3.82, 5.09, 21.42], [0.4, 9.32, 22.68], [2.15, 0.87, 22.68], [4.73, 3.5, 22.91], [2.91, 6.69, 22.91], [5.01, 6.23, 25.75], [2.11, 3.36, 25.76], [4.82, 0.94, 25.46], [3.1, 9.35, 25.67], [1.93, 5.54, 26.94], [4.32, 3.03, 26.79], [4.72, 8.19, 27.15], [1.67, 0.69, 26.98], [1.0, 4.84, 29.33], [3.57, 7.32, 29.33], [1.03, 9.88, 29.37], [3.53, 2.27, 29.29], [3.56, 9.9, 42.69], [1.01, 9.9, 42.69], [4.83, 8.63, 40.99], [4.83, 0.98, 40.99], [3.56, 9.9, 39.29], [1.01, 9.9, 39.29], [4.83, 8.63, 37.59], [4.83, 0.98, 37.59], [3.56, 9.9, 35.89], [1.01, 9.9, 35.89], [4.83, 8.62, 34.21], [4.83, 0.99, 34.21], [3.56, 9.9, 32.51], [1.01, 9.91, 32.54], [4.82, 8.61, 30.85], [4.82, 0.99, 30.82], [3.56, 4.8, 42.69], [1.01, 4.8, 42.69], [4.83, 3.53, 40.99], [4.83, 6.08, 40.99], [3.56, 4.8, 39.29], [1.01, 4.8, 39.29], [4.83, 3.53, 37.59], [4.83, 6.08, 37.59], [3.56, 4.8, 35.89], [1.01, 4.8, 35.89], [4.83, 3.54, 34.21], [4.83, 6.08, 34.2], [3.55, 4.8, 32.5], [1.01, 4.79, 32.52], [4.82, 3.54, 30.8], [4.83, 6.08, 30.8], [1.01, 2.26, 42.69], [3.56, 2.26, 42.69], [2.28, 0.98, 40.99], [2.28, 3.53, 40.99], [1.01, 2.26, 39.29], [3.56, 2.26, 39.29], [2.28, 0.98, 37.59], [2.28, 3.53, 37.59], [1.01, 2.26, 35.89], [3.56, 2.26, 35.89], [2.28, 0.99, 34.21], [2.28, 3.53, 34.21], [1.0, 2.27, 32.5], [3.56, 2.26, 32.54], [2.28, 0.99, 30.85], [2.28, 3.55, 30.8], [1.01, 7.35, 42.69], [3.56, 7.35, 42.69], [2.28, 6.08, 40.99], [2.28, 8.63, 40.99], [1.01, 7.35, 39.29], [3.56, 7.35, 39.29], [2.28, 6.08, 37.59], [2.28, 8.63, 37.59], [1.01, 7.35, 35.89], [3.56, 7.35, 35.89], [2.28, 6.07, 34.2], [2.28, 8.62, 34.21], [1.01, 7.35, 32.51], [3.56, 7.35, 32.53], [2.28, 6.08, 30.81], [2.31, 8.61, 30.82]], "largest_force_eV_per_A": 0.044}, "notes_on_the_results": {"known_limit": "The crystals have begun to react or mix, which the values include, where atoms have lost at least half of their shortest bonds to their own crystal and are bonded to the other: 2 As of GeAsSe (from Ge to Ni) and 2 Se of GeAsSe (from Ge to Ni). Against measurements of liquid metals on crystals with a gap, this method's works of separation did worse than predicting no change. They are those of ideal, clean faces, and can be many times the measured ones, above all on diamond, SiC and nitrides. Where a line on other endings gives only their values, their warnings weren't printed. Such an ending may have a field, charge in its bands, next to no gap or rearranged atoms, as about half of those in a test of junctions did.", "warnings": ["The joined cell has rearranged, moving an atom of As in GeAsSe by 1.7 Å, and another search could end elsewhere."]}, "run_times": ["structure search with the learned potential PET-MAD and D3 (112 atoms): 281 s on 16 vCPUs (AMD EPYC).", "r²SCAN+rVV10 potentials and edges of a bulk crystal in our DFT code (24 atoms): 32 s on 16 vCPUs (Intel Xeon).", "HSE06 band edges of a bulk crystal in our DFT code (24 atoms): 33 s on 60 vCPUs (Intel Xeon).", "r²SCAN+rVV10 relaxation of a slab in our DFT code, 5 runs (48 to 112 atoms): 46 to 3,185 s each on 16 vCPUs (AMD EPYC, Intel Xeon).", "r²SCAN+rVV10 single point of a slab in our DFT code, 2 runs (112 atoms): 560 to 582 s each on 60 vCPUs (AMD EPYC, Intel Xeon).", "r²SCAN+rVV10 single point of a slab in our DFT code, 3 runs (48 to 64 atoms): 48 to 223 s each on 16 vCPUs (AMD EPYC)."]}